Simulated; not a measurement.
{"formula": "RhAl4Ge", "space_group": "I4_1/amd", "property": "Bader charges", "method": {"name": "r²SCAN, with Bader's analysis of the density", "program": "our DFT code", "known_error": "In our tests on over 100 crystals, our DFT code's and VASP's mean charges of an element differed by 0.01 e in the median, and by about 0.3 e at most, in perchlorates, where our DFT code's match a calculation with all the electrons."}, "notes": ["A Bader charge is not an oxidation state: in a salt it's usually smaller, and in an alloy it also counts how the atoms share the space.", "Our own script averages the atoms' charges, and gives any maximum of the density on a bond between two like atoms of a non-metal or metalloid to those atoms.", "Electrons between the atoms, as in an electride, count as an atom's unless the density has a maximum there."], "structure": {"origin_choice": 2, "cell": {"a": 5.971, "c": 11.774}, "sites": [["Rh", "4a", 0, 0.75, 0.125], ["Al", "16f", 0.2272, 0, 0], ["Ge", "4b", 0, 0.25, 0.375]], "relaxed_in": "r²SCAN", "starting_structure": "a guess, made by putting other elements into another crystal's structure, and relaxing or resizing it with learned potentials"}, "values": {"mean_charges_e": {"Rh": -4.41, "Al": 1.74, "Ge": -2.53}, "mean_basin_volumes_Å3": {"Rh": 38.2, "Al": 8.6, "Ge": 32.4}}, "ground_state": {"method": "r²SCAN", "program": "our DFT code", "energy_above_hull_meV_per_atom": 5, "magnetic_order": "none"}, "run_times": {"this_property": ["Our DFT code, r²SCAN single point with Bader charges (12 atoms, 432 k-points): 30 s on 4 vCPUs (AMD EPYC)."]}}